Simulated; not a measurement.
{"formula": "SrPt2Zn3", "space_group": "P6/mmm", "property": "plasma frequency and Fermi velocity", "method": {"name": "r²SCAN", "program": "The DFT code and BoltzTraP2 26.3.1", "known_error": "In our tests on 28 metals, its plasma frequencies missed the measured ones by 13% in the median and were mostly too high, most of all in the magnets Fe and FeSn, at 1.7 and 2.6 times the measured."}, "notes": ["BoltzTraP2 interpolated the bands from 2325 irreducible k-points. The sums over the Fermi surface are at 300 K, without spin–orbit coupling. The plasma frequency is Drude's, unscreened. All electrons are taken to have one mean free path λ, which isn't calculated. Correlations that make electrons heavier are left out."], "caution": "The crystal's structure or ground state is in some doubt; see the notes after the results.", "structure": {"cell": {"a": 9.489, "c": 4.247}, "sites": [["Sr", "1a", 0, 0, 0], ["Sr", "2d", "1/3", "2/3", 0.5], ["Pt", "6l", 0.1859, 0.3718, 0], ["Zn", "3f", 0.5, 0, 0], ["Zn", "6k", 0.2878, 0, 0.5]], "relaxed_in": "r²SCAN", "starting_structure": "a guess, made by putting other elements into another crystal's structure, and relaxing or resizing it with learned potentials"}, "values": {"plasma_frequency_eV": 4.8, "rms_fermi_velocity_1e5_m_per_s": 6.83, "resistivity_times_mean_free_path_1e-16_ohm_m2": 15.7, "lowest_plasma_frequency_eV": 3.87, "highest_plasma_frequency_eV": 6.26, "resistivity_times_mean_free_path_along_best_axis_1e-16_ohm_m2": 10.3, "resistivity_times_mean_free_path_along_worst_axis_1e-16_ohm_m2": 21.3}, "ground_state": {"method": "r²SCAN", "program": "dft", "energy_above_hull_meV_per_atom": 0, "magnetic_order": "none"}, "notes_on_the_results": {"notes": ["The plasma frequency is 3.87 eV in the ab plane and 6.26 along c, with a root mean square of 4.80. On their own k-mesh, these sums have 0.35 states per eV and atom at the Fermi level.", "The resistivity times λ is 21.3 × 10⁻¹⁶ Ω m² in the ab plane and 10.3 along c, with a harmonic mean of 15.7.", "The remaining notes are on the crystal's structure and ground state.", "Learned potentials relaxed some other structures of this formula and put them higher, and DFT didn't calculate them, so one may still be lower."]}, "run_times": {"this_property": ["r²SCAN single point with band energies, 13 runs (18 atoms, 225 k-points): from 10 s (bands at 30 k-points) to 67 s (bands at 880 k-points) on 16 vCPUs, summing to 7.5 min.", "BoltzTraP2, band interpolation and Boltzmann transport, 6 runs (18 atoms): from 5 s (9 bands, 30 irreducible k-points) to 56 s (10 bands, 2,325 irreducible k-points) on 4 vCPUs (AMD EPYC), summing to 97 s.", "Together these used 2.1 vCPU-hours."]}}